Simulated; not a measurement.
{"reaction": "BBr3 + H → BBr2 + HBr", "what": "Abstraction in the gas: H takes Br from B.", "about": "One reaction of two uncharged molecules in the gas. The first is a precursor for atomic layer or chemical vapour deposition, a fragment of one or the product of its earlier exchanges, and the other a co-reactant, etchant, by-product or radical that it may meet. Such reactions run where doses overlap, and are only analogues of those on a surface. The reaction was listed by rule, so the same pair may react faster in another way, and its molecules may never have been made. Each is taken as a monomer, though some, such as BH3 and many of Al's, dimerise. Formulas show which atoms are joined, and no multiple bonds.", "method": {"program": "PySCF 2.15.1, in Gaussian basis sets with density fitting. Elements beyond Kr have scalar-relativistic core potentials, and lighter ones no relativity.", "search": "The learned potential OrbMol-v2 searched each molecule's shapes, conformers and spins. It sought the path from random guesses with the bonds half made, and by drawing the free molecules together, and followed each saddle down on both sides. Isomers of one complex are taken to interconvert freely.", "structures": "The lowest few forms of each molecule and the lowest path's saddles were relaxed in ωB97X-D3(BJ), in def2-TZVP with def2-SVP on C and H. So were that path's intermediates, and the reactants' complex and the deepest one where the potential binds them by over 34 kJ/mol, in one whole spin. That functional also gave the harmonic vibrations (by finite differences), the dipoles, the Mayer bond orders and the Hirshfeld charges, whose free atoms are spherical, spin-restricted Hartree–Fock ones.", "energies": "Single points on those structures in def2-TZVPD, with no counterpoise correction. ωB97M-V is the main method, and each molecule has the spin that is lowest in it. Open shells are unrestricted, and so is a singlet saddle, pair's complex or molecule with a partly filled d shell, where ωB97X-D3(BJ) finds that lower. Those states were tested for stability only in that functional, from which the others start. The d⁰ molecules of Cr, Ru and Os were tested too, unless a doubt says otherwise, but are taken as open shells only where all four functionals prefer that by 8 kJ/mol or more, since exact exchange favours it. Other singlet molecules are restricted and untested. r²SCAN has no exact exchange, and usually puts barriers too low. Spin–orbit coupling is left out, but for the levels of free O, OH and halogen atoms, which are from separate first-order PBE0 runs in our DFT code.", "CCSD(T)": "On restricted Hartree–Fock orbitals with a frozen core, in def2-TZVPP, plus MP2's change on going to def2-QZVPP. It isn't extrapolated to a complete basis. Transition metals' outer s and p shells, and the d shells of Ga to Br and In to I, are correlated in these valence bases with no counterpoise correction, which overbinds their saddles and complexes (by up to 26 kJ/mol, or 39%, in a few tests in MP2).", "thermal_terms": "Ideal gases at 1 bar, of rigid rotors with unscaled harmonic vibrations, each in one conformer. The entropy of modes under about 100 cm⁻¹ is damped by Grimme's formula. All the methods share these terms.", "rates": "Transition-state theory from the free reactants over each saddle, with Eckart's tunnelling. That is in series with their meeting, as hard spheres 5 Å across, and with the products' parting, by detailed balance with such a meeting (or for a single product, with its falling apart at kT/h). They're forward rates, in the limit of high pressure, with any complex in a steady state. An error of 10 kJ/mol changes one eightfold at 300 °C. The shared entropies' error can be tenfold too, and isn't in the spread."}, "known_errors": ["Against measurements on small molecules, ωB97M-V missed three of our five marks. Its reaction enthalpies are off by 7 kJ/mol on average (8%) in 27 cases with no transition metal, which passed, and by 20 (24%) in 14 with one, which missed. Its 16 rates of abstraction are off threefold on average, which passed. Its 12 other rates are off twentyfold, and their changes between like cases by 106%, which missed. The worst are its only two of transition metals: Ti(NMe2)4 with NH3 is ten million times too slow, for no known reason, and Fe(CO)4 with H2, which changes spin, 20,000 times too fast. Its 20 activation energies are off by 7 kJ/mol (42%), which missed. In that order CCSD(T), which lacks that Ti case, is off by 6%, 16%, elevenfold, eightfold and 21%. Four more cases have no calculated rate. Nearly all the rates are of silanes and germanes, and none is of Mo, W, Ru, Rh or Ir, nor of an exchange between centres, a silylation, an addition to an oxo or a transfer of O.", "In 47 random cases with a rate, most of them small, a separate search from other random starts gave one over ten times higher in 1 (2%), by 300,000 times, and over ten times lower in 2.", "DFT refines only the potential's lowest saddle for a stage, unless that fails. "], "molecules": {"BBr3": {"spin": "singlet", "reacting_bonds": ["B–Br 1.89 Å, order 1.38"], "charges_e": ["B +0.09"], "dipole_D": 0.0, "symmetry_number": 6}, "H": {"spin": "doublet", "dipole_D": 0.0, "symmetry_number": 1}, "BBr2": {"spin": "doublet", "dipole_D": 0.39, "symmetry_number": 2}, "HBr": {"spin": "singlet", "reacting_bonds": ["H–Br 1.42 Å, order 0.99"], "dipole_D": 0.95, "symmetry_number": 1}}, "reaction_enthalpy_at_298_K_kJ_mol": {"ωB97M-V": 57.4, "PW6B95-D3(BJ)": 49.0, "PBE0-D3(BJ)": 52.6, "r²SCAN-D4": 38.8, "CCSD(T)": 48.3, "range": "18.6 kJ/mol, 38% of their mean size", "signs": "agree"}, "of_which_zero_point_kJ_mol": 9.7, "reaction_entropy_at_298_K_J_mol_K": 53.7, "ωB97M-V_reaction_free_energy_at_1_bar_kJ_mol": {"100 °C": 37.4, "200 °C": 32.3, "300 °C": 27.5, "400 °C": 22.9}, "paths": [{"whole_spin": "doublet", "tries": 232, "path": "The lowest found. A lower one may exist.", "stages": [{"saddle_between": "the reactants' complex and the products' complex, by descents in DFT", "imaginary_mode_cm-1": "274i", "enthalpy_over_the_free_reactants_at_298_K_kJ_mol": {"ωB97M-V": 74.3, "PW6B95-D3(BJ)": 58.3, "PBE0-D3(BJ)": 51.0, "r²SCAN-D4": 39.2, "CCSD(T)": 72.0, "range": "35.1 kJ/mol, 60% of their mean size", "signs": "agree"}, "of_which_zero_point_kJ_mol": 8.0, "entropy_at_298_K_J_mol_K": -83.4, "parting": ["B–Br 1.99 Å, order 1.08"], "forming": ["H–Br 1.54 Å, order 0.70"], "other_bonds_between_the_two": ["B–H 3.05 Å, order 0.13"], "charge_on_the_first_reactants_atoms_e": -0.07, "spin_on_them": 0.78, "structure_Å": "Br 0.00 0.00 0.00; B 1.31 -1.15 0.79; Br 2.46 -0.56 2.19; Br 2.03 -2.58 -0.39; H 3.07 -2.21 -1.47"}]}], "rates": {"°C": [100, 200, 300, 400], "log10_rate_constant_cm3_per_molecule_and_s": {"ωB97M-V": [-21.2, -18.8, -17.3, -16.2], "PW6B95-D3(BJ)": [-18.9, -17.0, -15.8, -14.9], "PBE0-D3(BJ)": [-17.9, -16.2, -15.2, -14.4], "r²SCAN-D4": [-16.2, -14.9, -14.1, -13.5], "CCSD(T)": [-20.8, -18.6, -17.1, -16.0], "range": [5.0, 3.9, 3.2, 2.7]}, "ωB97M-V_log10_chance_per_collision": [-12.5, -10.2, -8.7, -7.6], "ωB97M-V_limited_at_300_°C_by": "a saddle", "ωB97M-V_tunnelling_factor_at_the_highest_saddle": [1.1, 1.0, 1.0, 1.0]}, "run_times": ["search over shapes, conformers and spins, with the learned potential OrbMol-v2, 3 runs (2 to 4 atoms): 11 to 14 s each on 4 vCPUs (AMD EPYC).", "ωB97X-D3(BJ) relaxations and vibrations, and single points in four functionals, in PySCF (4 atoms): 130 s on 8 vCPUs (AMD EPYC).", "ωB97X-D3(BJ) relaxations and vibrations, and single points in four functionals, in PySCF, 3 runs (1 to 3 atoms): 3 to 84 s each on 4 vCPUs (AMD EPYC).", "search for a reaction's path, with the learned potential OrbMol-v2, 2 runs (5 atoms): 49 to 87 s each on 16 vCPUs (AMD EPYC, Intel Xeon).", "ωB97X-D3(BJ) saddle search and vibrations, and single points in four functionals, in PySCF (5 atoms): 1,043 s on 8 vCPUs (AMD EPYC).", "CCSD(T) in a triple-zeta basis, and MP2 in that and a quadruple-zeta one, in PySCF (5 atoms): 674 s on 16 vCPUs (Intel Xeon).", "CCSD(T) in a triple-zeta basis, and MP2 in that and a quadruple-zeta one, in PySCF, 2 runs (3 to 4 atoms): 186 to 262 s each on 8 vCPUs (AMD EPYC).", "CCSD(T) in a triple-zeta basis, and MP2 in that and a quadruple-zeta one, in PySCF, 2 runs (1 to 2 atoms): 2 to 6 s each on 4 vCPUs (AMD EPYC)."]}